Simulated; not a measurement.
{"series": "Diffusion of Ta along grain boundaries of W (bcc)", "what_changes": "the boundary", "about": "These values are gathered from the members' own records, and the series may have further members that aren't given here. A pair of members is compared in the methods that have both. The methods disagree on it if two put it in opposite orders, each by more than any stated margin, and it's otherwise too close to tell if one is within that margin. Signs are counted likewise. A percentage is null where the mean size is within the margin. Agreement between methods doesn't show that they're right.", "quantities": [{"quantity": "activation energy in the easiest direction, in eV", "methods_and_checks": ["r²SCAN forms and saddles in the DFT code, from a learned potential's search, with the other methods as single points on those structures, scaled to their own lattices. They're at 0 K, with one defect in a small periodic cell. Each activation energy counts from the lowest state in its own cell, so a boundary that binds the mover can have a higher one than the crystal and still carry more. H, B, C, N and O were made to travel only as interstitials. This sort missed its lab check, of activation energies in metals. Differences between guests in one metal were off by 0.41 eV, or 148% of their measured size. Differences between metals' self-diffusion were off by 0.50 eV, or 54% of their measured size. Most guests' measurements are of the triple product, which includes segregation, and were compared with the route's top over the guest in the perfect crystal. The median of three of our higher-energy boundaries stood for a polycrystal. Each was taken in its easiest direction, though a real polycrystal needs the harder ones too."], "members": [{"member": "Σ3 (112)[1-10] symmetric tilt boundary", "r²SCAN": 4.85, "PBEsol": 4.6, "RPBE": 4.35}, {"member": "Σ5 (310)[001] symmetric tilt boundary", "note": "For Ta as an interstitial, or on a site beside an interstitial W atom, at the boundary: at its highest point along [001] the two sides have sheared by 0.5 Å, which one defect couldn't do to a wide boundary, so that barrier may depend on the cell's width.", "r²SCAN": 3.84, "PBEsol": 3.57, "RPBE": 3.51}, {"member": "Σ3 (111)[1-10] symmetric tilt boundary", "r²SCAN": 2.95, "PBEsol": 2.72, "RPBE": 2.66}, {"member": "Σ9 (114)[1-10] symmetric tilt boundary", "note": "For Ta as an interstitial, or on a site beside an interstitial W atom, at the boundary: its highest hop along [1-10] moves 4 atoms at once, by 8.2 Å in all, in a cell only 9.0 Å wide, so its barrier may depend on that width.", "r²SCAN": 3.92, "PBEsol": 3.78, "RPBE": 3.76}, {"member": "Σ5 (210)[001] symmetric tilt boundary", "note": "For Ta in place of W, with one W vacancy, at the boundary: its highest hop along [001] moves 5 atoms at once, by 11.3 Å in all, in a cell only 7.1 Å wide, so its barrier may depend on that width.", "r²SCAN": 3.06, "PBEsol": 2.95, "RPBE": 2.79}], "agreement": {"margin": 0.05, "all methods": {"on_each_member's_sign": {"agree": 5, "disagree": 0}, "on_each_pair's_order": {"agree": 10, "disagree": 0}}, "PBEsol against r²SCAN": {"on_each_member's_sign": {"agree": 5, "disagree": 0}, "on_each_pair's_order": {"agree": 10, "disagree": 0}, "mean_difference": -0.2, "mean_absolute_difference_as_percent_of_the_mean_size": 5.4, "mean_absolute_difference_in_changes_between_members_as_percent_of_their_mean_size": 9.2}, "RPBE against r²SCAN": {"on_each_member's_sign": {"agree": 5, "disagree": 0}, "on_each_pair's_order": {"agree": 10, "disagree": 0}, "mean_difference": -0.31, "mean_absolute_difference_as_percent_of_the_mean_size": 8.3, "mean_absolute_difference_in_changes_between_members_as_percent_of_their_mean_size": 15.9}}}, {"quantity": "segregation energy of the lowest state, in eV (negative where it's bound)", "methods_and_checks": ["r²SCAN forms and saddles in the DFT code, from a learned potential's search, with the other methods as single points on those structures, scaled to their own lattices. They're at 0 K, with one defect in a small periodic cell. Each activation energy counts from the lowest state in its own cell, so a boundary that binds the mover can have a higher one than the crystal and still carry more. H, B, C, N and O were made to travel only as interstitials. This sort missed its lab check, of activation energies in metals. Differences between guests in one metal were off by 0.41 eV, or 148% of their measured size. Differences between metals' self-diffusion were off by 0.50 eV, or 54% of their measured size. Most guests' measurements are of the triple product, which includes segregation, and were compared with the route's top over the guest in the perfect crystal. The median of three of our higher-energy boundaries stood for a polycrystal. Each was taken in its easiest direction, though a real polycrystal needs the harder ones too."], "members": [{"member": "Σ3 (112)[1-10] symmetric tilt boundary", "r²SCAN": 0.02, "PBEsol": 0.05, "RPBE": 0.03}, {"member": "Σ5 (310)[001] symmetric tilt boundary", "note": "For Ta as an interstitial, or on a site beside an interstitial W atom, at the boundary: at its highest point along [001] the two sides have sheared by 0.5 Å, which one defect couldn't do to a wide boundary, so that barrier may depend on the cell's width.", "r²SCAN": -0.12, "PBEsol": -0.12, "RPBE": -0.11}, {"member": "Σ3 (111)[1-10] symmetric tilt boundary", "r²SCAN": -0.21, "PBEsol": -0.14, "RPBE": -0.18}, {"member": "Σ9 (114)[1-10] symmetric tilt boundary", "note": "For Ta as an interstitial, or on a site beside an interstitial W atom, at the boundary: its highest hop along [1-10] moves 4 atoms at once, by 8.2 Å in all, in a cell only 9.0 Å wide, so its barrier may depend on that width.", "r²SCAN": -0.67, "PBEsol": -0.62, "RPBE": -0.62}, {"member": "Σ5 (210)[001] symmetric tilt boundary", "note": "For Ta in place of W, with one W vacancy, at the boundary: its highest hop along [001] moves 5 atoms at once, by 11.3 Å in all, in a cell only 7.1 Å wide, so its barrier may depend on that width.", "r²SCAN": -0.33, "PBEsol": -0.29, "RPBE": -0.3}], "agreement": {"margin": 0.05, "all methods": {"on_each_member's_sign": {"agree": 4, "disagree": 0, "too_close_to_tell": 1}, "on_each_pair's_order": {"agree": 9, "disagree": 0, "too_close_to_tell": 1}}, "PBEsol against r²SCAN": {"on_each_member's_sign": {"agree": 4, "disagree": 0, "too_close_to_tell": 1}, "on_each_pair's_order": {"agree": 9, "disagree": 0, "too_close_to_tell": 1}, "mean_difference": 0.038, "mean_absolute_difference_as_percent_of_the_mean_size": 14.1, "mean_absolute_difference_in_changes_between_members_as_percent_of_their_mean_size": 10.1}, "RPBE against r²SCAN": {"on_each_member's_sign": {"agree": 4, "disagree": 0, "too_close_to_tell": 1}, "on_each_pair's_order": {"agree": 10, "disagree": 0}, "mean_difference": 0.026, "mean_absolute_difference_as_percent_of_the_mean_size": 9.6, "mean_absolute_difference_in_changes_between_members_as_percent_of_their_mean_size": 6.3}}}, {"quantity": "activation energy in the easiest direction less the perfect crystal's, in eV", "methods_and_checks": ["r²SCAN forms and saddles in the DFT code, from a learned potential's search, with the other methods as single points on those structures, scaled to their own lattices. They're at 0 K, with one defect in a small periodic cell. Each activation energy counts from the lowest state in its own cell, so a boundary that binds the mover can have a higher one than the crystal and still carry more. H, B, C, N and O were made to travel only as interstitials. This sort missed its lab check, of activation energies in metals. Differences between guests in one metal were off by 0.41 eV, or 148% of their measured size. Differences between metals' self-diffusion were off by 0.50 eV, or 54% of their measured size. Most guests' measurements are of the triple product, which includes segregation, and were compared with the route's top over the guest in the perfect crystal. The median of three of our higher-energy boundaries stood for a polycrystal. Each was taken in its easiest direction, though a real polycrystal needs the harder ones too."], "members": [{"member": "Σ3 (112)[1-10] symmetric tilt boundary", "r²SCAN": -0.63, "PBEsol": -0.57, "RPBE": -0.53}, {"member": "Σ5 (310)[001] symmetric tilt boundary", "note": "For Ta as an interstitial, or on a site beside an interstitial W atom, at the boundary: at its highest point along [001] the two sides have sheared by 0.5 Å, which one defect couldn't do to a wide boundary, so that barrier may depend on the cell's width.", "r²SCAN": -1.64, "PBEsol": -1.61, "RPBE": -1.37}, {"member": "Σ3 (111)[1-10] symmetric tilt boundary", "r²SCAN": -2.53, "PBEsol": -2.45, "RPBE": -2.22}, {"member": "Σ9 (114)[1-10] symmetric tilt boundary", "note": "For Ta as an interstitial, or on a site beside an interstitial W atom, at the boundary: its highest hop along [1-10] moves 4 atoms at once, by 8.2 Å in all, in a cell only 9.0 Å wide, so its barrier may depend on that width.", "r²SCAN": -1.56, "PBEsol": -1.4, "RPBE": -1.12}, {"member": "Σ5 (210)[001] symmetric tilt boundary", "note": "For Ta in place of W, with one W vacancy, at the boundary: its highest hop along [001] moves 5 atoms at once, by 11.3 Å in all, in a cell only 7.1 Å wide, so its barrier may depend on that width.", "r²SCAN": -2.42, "PBEsol": -2.23, "RPBE": -2.09}], "agreement": {"margin": 0.05, "all methods": {"on_each_member's_sign": {"agree": 5, "disagree": 0}, "on_each_pair's_order": {"agree": 10, "disagree": 0}}, "PBEsol against r²SCAN": {"on_each_member's_sign": {"agree": 5, "disagree": 0}, "on_each_pair's_order": {"agree": 10, "disagree": 0}, "mean_difference": 0.104, "mean_absolute_difference_as_percent_of_the_mean_size": 5.9, "mean_absolute_difference_in_changes_between_members_as_percent_of_their_mean_size": 9.0}, "RPBE against r²SCAN": {"on_each_member's_sign": {"agree": 5, "disagree": 0}, "on_each_pair's_order": {"agree": 10, "disagree": 0}, "mean_difference": 0.29, "mean_absolute_difference_as_percent_of_the_mean_size": 16.5, "mean_absolute_difference_in_changes_between_members_as_percent_of_their_mean_size": 15.9}}}, {"quantity": "activation energy of that mover's dilute flux in the easiest direction less the perfect crystal's, in eV (with the segregation energy counted)", "methods_and_checks": ["r²SCAN forms and saddles in the DFT code, from a learned potential's search, with the other methods as single points on those structures, scaled to their own lattices. They're at 0 K, with one defect in a small periodic cell. Each activation energy counts from the lowest state in its own cell, so a boundary that binds the mover can have a higher one than the crystal and still carry more. H, B, C, N and O were made to travel only as interstitials. This sort missed its lab check, of activation energies in metals. Differences between guests in one metal were off by 0.41 eV, or 148% of their measured size. Differences between metals' self-diffusion were off by 0.50 eV, or 54% of their measured size. Most guests' measurements are of the triple product, which includes segregation, and were compared with the route's top over the guest in the perfect crystal. The median of three of our higher-energy boundaries stood for a polycrystal. Each was taken in its easiest direction, though a real polycrystal needs the harder ones too."], "members": [{"member": "Σ3 (112)[1-10] symmetric tilt boundary", "r²SCAN": -0.61, "PBEsol": -0.52, "RPBE": -0.5}, {"member": "Σ5 (310)[001] symmetric tilt boundary", "note": "For Ta as an interstitial, or on a site beside an interstitial W atom, at the boundary: at its highest point along [001] the two sides have sheared by 0.5 Å, which one defect couldn't do to a wide boundary, so that barrier may depend on the cell's width.", "r²SCAN": -1.76, "PBEsol": -1.72, "RPBE": -1.49}, {"member": "Σ3 (111)[1-10] symmetric tilt boundary", "r²SCAN": -2.74, "PBEsol": -2.59, "RPBE": -2.41}, {"member": "Σ9 (114)[1-10] symmetric tilt boundary", "note": "For Ta as an interstitial, or on a site beside an interstitial W atom, at the boundary: its highest hop along [1-10] moves 4 atoms at once, by 8.2 Å in all, in a cell only 9.0 Å wide, so its barrier may depend on that width.", "r²SCAN": -2.23, "PBEsol": -2.02, "RPBE": -1.74}, {"member": "Σ5 (210)[001] symmetric tilt boundary", "note": "For Ta in place of W, with one W vacancy, at the boundary: its highest hop along [001] moves 5 atoms at once, by 11.3 Å in all, in a cell only 7.1 Å wide, so its barrier may depend on that width.", "r²SCAN": -2.76, "PBEsol": -2.51, "RPBE": -2.39}], "agreement": {"margin": 0.05, "all methods": {"on_each_member's_sign": {"agree": 5, "disagree": 0}, "on_each_pair's_order": {"agree": 9, "disagree": 0, "too_close_to_tell": 1}}, "PBEsol against r²SCAN": {"on_each_member's_sign": {"agree": 5, "disagree": 0}, "on_each_pair's_order": {"agree": 9, "disagree": 0, "too_close_to_tell": 1}, "mean_difference": 0.148, "mean_absolute_difference_as_percent_of_the_mean_size": 7.3, "mean_absolute_difference_in_changes_between_members_as_percent_of_their_mean_size": 10.2}, "RPBE against r²SCAN": {"on_each_member's_sign": {"agree": 5, "disagree": 0}, "on_each_pair's_order": {"agree": 9, "disagree": 0, "too_close_to_tell": 1}, "mean_difference": 0.314, "mean_absolute_difference_as_percent_of_the_mean_size": 15.5, "mean_absolute_difference_in_changes_between_members_as_percent_of_their_mean_size": 16.3}}}]}